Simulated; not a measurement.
{"material": "amorphous Y₄₀Al₃₅Si₂₅ oxide", "family": "silicate, aluminate and oxynitride glasses", "design": {"Al": 35, "Mg": 0, "Sr": 0, "La": 0, "Y": 40, "Sc": 0, "Ta": 0, "Ti": 0, "nitrogen": 0}, "nominal_atomic_percent": {"Y": 15.24, "Al": 13.33, "Si": 9.52, "O": 61.91}, "method": "One small cell of this glass, which a learned potential quenched from the melt. r²SCAN in the DFT code relaxed the atoms without spin, in a cell whose volume the potential had set, and HSE06 was run on the result. A gap lies between a cell's highest filled and lowest empty levels at Γ, so tail and defect states count. The formation energy is from the elements' crystals and O₂ and N₂ molecules, with no correction. The quench is many orders of magnitude faster than any real melt's, and the glass has no hydrogen or pores, so a deposited film may be denser or lighter. This composition may crystallise or unmix when it is really melted.", "check_against_measurements": "None of these values has been checked against measurements.", "atoms_in_the_cell": {"Al": 10, "O": 49, "Si": 8, "Y": 12}, "shows_crystalline_order": false, "formation_energy_ev_per_atom": -3.365, "r2scan_gap_ev": 4.499, "hse06_gap_ev": 5.571, "relaxation": {"converged": true, "steps": 7, "energy_change_ev": -0.08, "largest_force_left_ev_per_angstrom": 0.051}, "structure_from_the_learned_potential": {"cubic_cell_side_angstrom": 10.13, "positions_angstrom": {"Al": [[6.392, 9.083, 7.486], [6.358, 5.86, 2.64], [7.881, 3.398, 8.471], [10.023, 8.682, 0.753], [0.692, 1.329, 2.068], [7.554, 6.062, 9.923], [7.464, 1.535, 6.126], [1.881, 4.167, 1.415], [4.708, 7.154, 5.762], [2.713, 3.963, 8.682]], "O": [[2.569, 9.805, 8.175], [8.835, 7.249, 0.202], [5.768, 5.889, 6.474], [8.846, 3.457, 4.086], [9.105, 1.493, 2.14], [6.133, 2.683, 5.414], [2.129, 9.559, 5.392], [6.214, 9.457, 2.517], [7.939, 1.869, 9.415], [1.194, 7.415, 0.875], [5.628, 4.704, 3.665], [5.918, 6.158, 9.142], [2.742, 4.884, 0.049], [3.297, 2.313, 8.75], [8.108, 0.928, 4.56], [1.942, 4.241, 4.965], [1.79, 2.437, 1.314], [5.442, 8.206, 4.538], [9.661, 9.846, 9.504], [2.947, 4.873, 2.679], [1.137, 1.642, 6.266], [1.265, 1.032, 3.677], [3.944, 4.64, 7.65], [4.204, 8.917, 9.883], [9.698, 8.347, 5.312], [1.179, 9.954, 1.322], [6.175, 3.715, 8.119], [5.222, 7.061, 2.082], [4.725, 8.289, 7.262], [8.513, 4.924, 8.97], [9.014, 5.743, 6.077], [3.343, 6.53, 4.916], [7.016, 9.599, 9.105], [8.678, 0.475, 7.233], [0.291, 4.779, 1.152], [7.61, 6.534, 3.725], [8.337, 3.005, 6.807], [9.396, 8.535, 2.489], [6.805, 2.274, 2.686], [10.008, 7.569, 7.719], [7.364, 5.343, 1.358], [3.551, 1.716, 5.008], [7.53, 8.04, 6.587], [3.461, 8.736, 2.636], [1.122, 4.262, 8.047], [4.567, 1.593, 1.411], [6.098, 0.566, 6.842], [2.732, 7.153, 8.675], [1.096, 6.456, 3.643]], "Si": [[5.441, 5.179, 7.933], [8.366, 0.383, 8.826], [9.039, 7.319, 6.441], [3.522, 8.521, 8.436], [5.004, 8.448, 2.966], [2.073, 1.04, 5.078], [8.262, 2.111, 3.384], [2.362, 5.519, 4.111]], "Y": [[3.345, 6.991, 0.755], [9.39, 6.192, 2.324], [4.769, 2.781, 3.38], [7.828, 8.779, 4.088], [6.489, 0.884, 1.012], [0.263, 3.734, 6.141], [0.482, 6.016, 9.262], [2.97, 0.785, 0.172], [4.585, 2.216, 6.948], [7.232, 4.641, 5.216], [1.38, 8.682, 3.466], [0.652, 9.625, 7.114]]}}, "structure_relaxed_by_dft": {"cubic_cell_side_angstrom": 10.13, "positions_angstrom": {"Al": [[6.399, 9.074, 7.484], [6.353, 5.837, 2.634], [7.896, 3.397, 8.46], [10.027, 8.698, 0.769], [0.719, 1.356, 2.082], [7.547, 6.041, 9.925], [7.49, 1.539, 6.119], [1.879, 4.187, 1.404], [4.683, 7.157, 5.781], [2.709, 3.941, 8.666]], "O": [[2.541, 9.759, 8.215], [8.832, 7.221, 0.221], [5.75, 5.894, 6.479], [8.826, 3.486, 4.07], [9.139, 1.536, 2.149], [6.156, 2.679, 5.388], [2.135, 9.585, 5.41], [6.197, 9.419, 2.531], [7.914, 1.86, 9.401], [1.184, 7.424, 0.87], [5.633, 4.666, 3.652], [5.912, 6.136, 9.143], [2.739, 4.866, 0.025], [3.286, 2.287, 8.73], [8.135, 0.934, 4.556], [1.933, 4.246, 4.889], [1.848, 2.451, 1.348], [5.429, 8.195, 4.555], [9.638, 9.845, 9.523], [2.908, 5.024, 2.615], [1.128, 1.667, 6.26], [1.293, 1.056, 3.688], [3.946, 4.609, 7.631], [4.201, 8.918, 9.911], [9.703, 8.372, 5.312], [1.177, 9.971, 1.336], [6.19, 3.716, 8.088], [5.21, 7.04, 2.107], [4.725, 8.304, 7.281], [8.515, 4.93, 8.952], [9.036, 5.765, 6.068], [3.321, 6.543, 4.927], [7.021, 9.582, 9.098], [8.686, 0.469, 7.237], [0.285, 4.762, 1.122], [7.59, 6.528, 3.722], [8.353, 2.998, 6.802], [9.368, 8.555, 2.493], [6.817, 2.231, 2.68], [10.011, 7.595, 7.724], [7.35, 5.308, 1.351], [3.549, 1.747, 5.032], [7.535, 8.041, 6.572], [3.443, 8.724, 2.647], [1.125, 4.264, 8.022], [4.606, 1.572, 1.391], [6.118, 0.566, 6.839], [2.771, 7.112, 8.693], [1.048, 6.493, 3.667]], "Si": [[5.429, 5.169, 7.931], [8.358, 0.377, 8.818], [9.063, 7.334, 6.443], [3.525, 8.502, 8.476], [4.982, 8.417, 2.982], [2.079, 1.063, 5.093], [8.278, 2.122, 3.385], [2.33, 5.565, 4.087]], "Y": [[3.33, 6.954, 0.788], [9.381, 6.176, 2.297], [4.816, 2.729, 3.399], [7.81, 8.761, 4.099], [6.499, 0.839, 1.028], [0.272, 3.765, 6.108], [0.48, 6.004, 9.27], [2.97, 0.782, 0.176], [4.614, 2.225, 6.941], [7.229, 4.663, 5.228], [1.354, 8.697, 3.496], [0.647, 9.65, 7.106]]}}, "run_times": ["a learned potential's quench at 7 K/ps in LAMMPS, 4 melts to a run, 4 runs (399 atoms): 4,811 to 4,878 s each on 4 vCPUs (AMD EPYC).", "a learned potential's quench of 6 small cells in LAMMPS (79 atoms): 283 s on 4 vCPUs (AMD EPYC).", "r²SCAN relaxation, 6 runs (79 to 81 atoms): 22 to 69 s each on 16 vCPUs (AMD EPYC, Intel Xeon).", "r²SCAN single point, 6 runs (79 to 81 atoms): 6 to 12 s each on 16 vCPUs (AMD EPYC).", "HSE06 single point, 6 runs (79 to 81 atoms): 18 to 23 s each on 16 vCPUs (AMD EPYC)."]}